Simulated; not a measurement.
{"formula": "YCuTeS", "space_group": "P2_1/c", "property": "elastic stiffness", "method": {"name": "r²SCAN, from the stresses under strains of about 1% with the atoms relaxed, at 0 K", "program": "dft", "known_error": "In our tests of r²SCAN on semiconductors and insulators without moments, the bulk modulus was typically 6% from the measured one (167 crystals), and the shear modulus 4%, mostly too high (57)."}, "notes": ["The constants are the independent ones, in Voigt's notation, with x along a and y in the plane of a and b.", "The first three moduli are a polycrystal's, as Hill's means of Reuss's and Voigt's bounds, and they give the sound speeds and the Debye temperature. The hydrostatic bulk modulus is a single crystal's, in the limit of zero pressure. The minimum conductivity is Cahill's estimate of what vibrations alone would carry in the same solid fully disordered, at high temperature, and isn't the crystal's.", "An elastically stable crystal can still have unstable vibrations.", "The values leave out spin–orbit coupling.", "The remaining notes are on the crystal's structure and ground state.", "r²SCAN puts Cu's and Ag's filled d levels too high, so such a compound's gap is typically 0.6 to 1.1 eV too narrow, and can close.", "With spin–orbit coupling a gap in r²SCAN is usually too narrow, so it needn't be nearer the real one than the gap without."], "caution": "Some of these results are doubtful; see the notes after them.", "structure": {"cell": {"a": 6.309, "b": 7.42, "c": 7.441, "beta": 92.73}, "sites": [["Y", "4e", 0.1377, 0.0227, 0.2699], ["Cu", "4e", 0.4229, 0.6543, 0.4637], ["Te", "4e", 0.3791, 0.1115, 0.7242], ["S", "4e", 0.0774, 0.7322, 0.4993]], "relaxed_in": "r²SCAN", "starting_structure": "a guess, made by putting other elements into another crystal's structure, and relaxing or resizing it with learned potentials"}, "values": {"bulk_modulus_GPa": 65.6, "shear_modulus_GPa": 28.7, "young_modulus_GPa": 75.2, "poisson_ratio": 0.31, "elastically_stable": true, "elastic_constants_GPa": {"C11": 110, "C12": 47.1, "C13": 51.5, "C22": 141, "C23": 56.1, "C33": 76.0, "C44": 45.1, "C55": 31.4, "C66": 36.8, "C15": 2.3, "C25": 0.3, "C35": -20.8, "C46": -0.6}, "density_g_per_cm3": 5.96, "hydrostatic_bulk_modulus_GPa": 60.6, "bulk_modulus_bounds_GPa": [60.6, 70.7], "shear_modulus_bounds_GPa": [23.3, 34.1], "universal_anisotropy_index": 2.5, "bulk_over_shear_modulus": 2.28, "young_moduli_along_x_y_z_GPa": [64.5, 90.0, 27.3], "linear_compressibilities_along_x_y_z_per_TPa": [2.31, 1.08, 13.1], "longitudinal_sound_speed_km_per_s": 4.18, "transverse_sound_speed_km_per_s": 2.2, "mean_sound_speed_km_per_s": 2.46, "debye_temperature_K": 262, "minimum_lattice_thermal_conductivity_W_per_m_K": 0.61}, "ground_state": {"method": "r²SCAN", "program": "dft", "energy_above_hull_meV_per_atom": 35, "magnetic_order": "none"}, "notes_on_the_results": {"notes": ["The crystal is so anisotropic that its polycrystal's shear modulus, and what follows from that, is only a rough guide."]}, "run_times": {"this_property": ["r²SCAN relaxation in a fixed cell for the elastic constants, 9 runs (16 atoms, 160 k-points): from 16 s (1 step) to 56 s (5 steps) on 16 vCPUs, summing to 6.5 min."]}}